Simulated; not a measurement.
{"formula": "GaAlP2", "space_group": "R3m", "property": "effective masses", "method": {"name": "r²SCAN without spin–orbit coupling or phonons, as the bare bands' conductivity masses, averaged over each edge's carriers at 300 K", "program": "The DFT code and BoltzTraP2 26.3.1", "known_error": "In our tests against HSE06 with spin–orbit coupling, r²SCAN's mean masses were 8% off for the electrons of 12 semiconductors and 13% off for the holes of nine, which were mostly too light."}, "notes": ["A carrier's mass is the harmonic mean over directions.", "The distance to the next band is the least at one k-point, among the states within 0.1 eV of the edge.", "Spin–orbit coupling splits a degenerate valence top, and can make the holes' density-of-states mass lighter.", "Coordinates of k are in the reciprocal axes of the conventional cell.", "The remaining notes are on the crystal's structure and ground state.", "The gap in r²SCAN is typically 20 to 30% too narrow, by our tests."], "values": {"electron_mass_mₑ": 0.37, "electron_masses_by_direction_mₑ": {"in the ab plane": 0.41, "along c": 0.3}, "electron_density_of_states_mass_mₑ": 1.3, "effective_density_of_conduction_states_at_300_K_per_cm3": 3.7e+19, "conduction_bottom_at": "near k = (0, 0.47, 1.16)", "distance_to_the_next_conduction_band_eV": 0.18, "hole_mass_mₑ": 0.51, "hole_masses_by_direction_mₑ": {"in the ab plane": 0.45, "along c": 0.7}, "hole_density_of_states_mass_mₑ": 1.5, "effective_density_of_valence_states_at_300_K_per_cm3": 4.7e+19, "valence_top_at": "Γ", "distance_to_the_next_valence_band_eV": 0.0}, "structure": {"cell": {"a": 3.866, "c": 18.937}, "sites": [["Ga", "3a", 0, 0, 0], ["Al", "3a", 0, 0, 0.4997], ["P", "3a", 0, 0, 0.125], ["P", "3a", 0, 0, 0.6249]], "relaxed_in": "r²SCAN", "starting_structure": "a guess, made by putting other elements into another crystal's structure, and relaxing or resizing it with learned potentials"}, "ground_state": {"method": "r²SCAN", "program": "dft", "energy_above_hull_meV_per_atom": 3, "magnetic_order": "none"}, "notes_on_the_results": {"notes": ["Two bands meet at the valence top."]}, "run_times": {"this_property": ["r²SCAN single point with band energies, 6 runs (4 atoms, 108 k-points): from 3 s (bands at 88 k-points) to 8 s (bands at 283 k-points) on 4 vCPUs (AMD EPYC), summing to 34 s.", "BoltzTraP2, band interpolation and Boltzmann transport (4 atoms, 5 bands, 577 irreducible k-points): 8 s on 4 vCPUs (AMD EPYC).", "Together these used 2.8 vCPU-minutes."]}}